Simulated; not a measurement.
{"formula": "Y2(SeO3)3", "space_group": "P-1", "property": "infrared spectrum", "method": {"name": "r²SCAN, from the harmonic vibrations at Γ and the Born charges", "program": "dft", "known_error": "In our tests of r²SCAN on 200 measured infrared and Raman lines of 41 crystals, half of the frequencies were within 1.6% and nine in ten within 7%, soft ones worst, but no intensity was compared with a measurement."}, "notes": ["By symmetry, the optical modes are 42Ag, seen in Raman spectra alone; and 39Au, seen in infrared spectra alone.", "Only a few kinds of bond are examined in naming a mode's motion, so it may also stretch others.", "The lines are at their harmonic, transverse frequencies. Stability away from Γ wasn't calculated. Intensities are areas, averaged over directions and for a mole of the formula as it's written. A relative one has the largest as 100, and is null where symmetry forbids the line. Only the main shares of the kinetic energy are given.", "The remaining notes are on the crystal's structure and ground state.", "The gap in r²SCAN is typically 20 to 30% too narrow, by our tests."], "caution": "The crystal's structure or ground state is in some doubt; see the notes after the results.", "values": {"infrared_active_lines": 39, "strongest_line_cm-1": 670, "its_intensity_km_per_mol": 1836, "total_intensity_km_per_mol": 8966, "highest_polar_longitudinal_frequency_cm-1": 926, "lines": [{"frequency_cm-1": 56, "symmetry": "Ag", "relative_intensity": null, "raman_active": true, "kinetic_energy": "Se 42%, Y 33%, O 26%"}, {"frequency_cm-1": 63, "symmetry": "Ag", "relative_intensity": null, "raman_active": true, "kinetic_energy": "O 44%, Se 35%, Y 21%"}, {"frequency_cm-1": 78, "symmetry": "Ag", "relative_intensity": null, "raman_active": true, "kinetic_energy": "O 63%, Se 26%"}, {"frequency_cm-1": 84, "symmetry": "Ag", "relative_intensity": null, "raman_active": true, "kinetic_energy": "O 35%, Se 34%, Y 31%"}, {"frequency_cm-1": 87, "symmetry": "Au", "relative_intensity": 0, "raman_active": false, "kinetic_energy": "Se 54%, O 34%", "motion": "shifts SeO₃ groups"}, {"frequency_cm-1": 94, "symmetry": "Au", "relative_intensity": 0, "raman_active": false, "kinetic_energy": "Se 54%, O 34%", "motion": "shifts SeO₃ groups"}, {"frequency_cm-1": 94, "symmetry": "Ag", "relative_intensity": null, "raman_active": true, "kinetic_energy": "Se 47%, O 38%", "motion": "shifts SeO₃ groups"}, {"frequency_cm-1": 96, "symmetry": "Ag", "relative_intensity": null, "raman_active": true, "kinetic_energy": "Se 59%, O 30%", "motion": "shifts SeO₃ groups"}, {"frequency_cm-1": 104, "symmetry": "Au", "relative_intensity": 0, "raman_active": false, "kinetic_energy": "O 41%, Y 30%, Se 29%"}, {"frequency_cm-1": 111, "symmetry": "Ag", "relative_intensity": null, "raman_active": true, "kinetic_energy": "Se 45%, Y 32%, O 23%"}, {"frequency_cm-1": 115, "symmetry": "Au", "relative_intensity": 0, "raman_active": false, "kinetic_energy": "O 55%, Se 33%"}, {"frequency_cm-1": 118, "symmetry": "Au", "relative_intensity": 0, "raman_active": false, "kinetic_energy": "Se 52%, O 35%"}, {"frequency_cm-1": 128, "symmetry": "Ag", "relative_intensity": null, "raman_active": true, "kinetic_energy": "O 53%, Se 27%, Y 20%"}, {"frequency_cm-1": 132, "symmetry": "Ag", "relative_intensity": null, "raman_active": true, "kinetic_energy": "Se 41%, O 32%, Y 27%"}, {"frequency_cm-1": 134, "symmetry": "Au", "relative_intensity": 1, "raman_active": false, "kinetic_energy": "O 64%, Se 26%", "motion": "turns SeO₃ groups"}, {"frequency_cm-1": 138, "symmetry": "Au", "relative_intensity": 1, "raman_active": false, "kinetic_energy": "O 55%, Se 42%"}, {"frequency_cm-1": 139, "symmetry": "Ag", "relative_intensity": null, "raman_active": true, "kinetic_energy": "O 72%, Se 17%", "motion": "turns SeO₃ groups"}, {"frequency_cm-1": 152, "symmetry": "Au", "relative_intensity": 0, "raman_active": false, "kinetic_energy": "O 46%, Y 35%, Se 18%"}, {"frequency_cm-1": 152, "symmetry": "Ag", "relative_intensity": null, "raman_active": true, "kinetic_energy": "O 48%, Y 26%, Se 26%"}, {"frequency_cm-1": 155, "symmetry": "Ag", "relative_intensity": null, "raman_active": true, "kinetic_energy": "O 64%, Se 21%, Y 15%"}, {"frequency_cm-1": 161, "symmetry": "Ag", "relative_intensity": null, "raman_active": true, "kinetic_energy": "O 47%, Se 47%", "motion": "shifts SeO₃ groups"}, {"frequency_cm-1": 165, "symmetry": "Ag", "relative_intensity": null, "raman_active": true, "kinetic_energy": "O 38%, Se 37%, Y 25%"}, {"frequency_cm-1": 165, "symmetry": "Au", "relative_intensity": 3, "raman_active": false, "kinetic_energy": "O 49%, Y 38%"}, {"frequency_cm-1": 168, "symmetry": "Au", "relative_intensity": 4, "raman_active": false, "kinetic_energy": "O 50%, Se 34%, Y 16%"}, {"frequency_cm-1": 171, "symmetry": "Ag", "relative_intensity": null, "raman_active": true, "kinetic_energy": "O 69%, Se 18%", "motion": "turns SeO₃ groups"}, {"frequency_cm-1": 179, "symmetry": "Au", "relative_intensity": 4, "raman_active": false, "kinetic_energy": "Y 45%, O 36%, Se 20%"}, {"frequency_cm-1": 184, "symmetry": "Ag", "relative_intensity": null, "raman_active": true, "kinetic_energy": "Y 36%, O 34%, Se 30%"}, {"frequency_cm-1": 194, "symmetry": "Au", "relative_intensity": 7, "raman_active": false, "kinetic_energy": "O 71%, Y 17%", "motion": "turns SeO₃ groups"}, {"frequency_cm-1": 200, "symmetry": "Au", "relative_intensity": 21, "raman_active": false, "kinetic_energy": "O 51%, Y 33%, Se 17%"}, {"frequency_cm-1": 206, "symmetry": "Au", "relative_intensity": 3, "raman_active": false, "kinetic_energy": "O 63%, Se 21%, Y 16%", "motion": "turns SeO₃ groups"}, {"frequency_cm-1": 207, "symmetry": "Ag", "relative_intensity": null, "raman_active": true, "kinetic_energy": "O 47%, Y 29%, Se 25%"}, {"frequency_cm-1": 215, "symmetry": "Ag", "relative_intensity": null, "raman_active": true, "kinetic_energy": "Y 51%, O 25%, Se 24%"}, {"frequency_cm-1": 216, "symmetry": "Au", "relative_intensity": 3, "raman_active": false, "kinetic_energy": "O 57%, Y 27%, Se 16%"}, {"frequency_cm-1": 223, "symmetry": "Au", "relative_intensity": 8, "raman_active": false, "kinetic_energy": "Y 40%, O 39%, Se 21%"}, {"frequency_cm-1": 233, "symmetry": "Ag", "relative_intensity": null, "raman_active": true, "kinetic_energy": "O 49%, Y 44%", "motion": "stretches Y–O"}, {"frequency_cm-1": 236, "symmetry": "Ag", "relative_intensity": null, "raman_active": true, "kinetic_energy": "Y 44%, O 44%", "motion": "stretches Y–O"}, {"frequency_cm-1": 237, "symmetry": "Au", "relative_intensity": 17, "raman_active": false, "kinetic_energy": "Y 61%, O 30%", "motion": "stretches Y–O"}, {"frequency_cm-1": 249, "symmetry": "Au", "relative_intensity": 5, "raman_active": false, "kinetic_energy": "O 72%, Y 15%", "motion": "turns SeO₃ groups"}, {"frequency_cm-1": 256, "symmetry": "Ag", "relative_intensity": null, "raman_active": true, "kinetic_energy": "O 67%, Y 22%", "motion": "turns SeO₃ groups"}, {"frequency_cm-1": 258, "symmetry": "Ag", "relative_intensity": null, "raman_active": true, "kinetic_energy": "O 79%", "motion": "turns SeO₃ groups"}, {"frequency_cm-1": 265, "symmetry": "Au", "relative_intensity": 5, "raman_active": false, "kinetic_energy": "O 70%, Y 19%", "motion": "stretches Y–O"}, {"frequency_cm-1": 270, "symmetry": "Ag", "relative_intensity": null, "raman_active": true, "kinetic_energy": "O 47%, Y 34%, Se 19%"}, {"frequency_cm-1": 271, "symmetry": "Au", "relative_intensity": 11, "raman_active": false, "kinetic_energy": "O 50%, Y 30%, Se 20%", "motion": "stretches Y–O"}, {"frequency_cm-1": 292, "symmetry": "Ag", "relative_intensity": null, "raman_active": true, "kinetic_energy": "O 81%", "motion": "turns SeO₃ groups"}, {"frequency_cm-1": 298, "symmetry": "Au", "relative_intensity": 8, "raman_active": false, "kinetic_energy": "O 83%", "motion": "turns SeO₃ groups"}, {"frequency_cm-1": 321, "symmetry": "Au", "relative_intensity": 7, "raman_active": false, "kinetic_energy": "O 88%", "motion": "bends SeO₃ groups"}, {"frequency_cm-1": 334, "symmetry": "Au", "relative_intensity": 7, "raman_active": false, "kinetic_energy": "O 91%", "motion": "bends SeO₃ groups"}, {"frequency_cm-1": 346, "symmetry": "Au", "relative_intensity": 0, "raman_active": false, "kinetic_energy": "O 86%", "motion": "bends SeO₃ groups"}, {"frequency_cm-1": 348, "symmetry": "Ag", "relative_intensity": null, "raman_active": true, "kinetic_energy": "O 87%", "motion": "bends SeO₃ groups"}, {"frequency_cm-1": 352, "symmetry": "Ag", "relative_intensity": null, "raman_active": true, "kinetic_energy": "O 90%", "motion": "bends SeO₃ groups"}, {"frequency_cm-1": 374, "symmetry": "Ag", "relative_intensity": null, "raman_active": true, "kinetic_energy": "O 92%", "motion": "bends SeO₃ groups"}, {"frequency_cm-1": 380, "symmetry": "Au", "relative_intensity": 7, "raman_active": false, "kinetic_energy": "O 83%, Se 16%", "motion": "bends SeO₃ groups"}, {"frequency_cm-1": 391, "symmetry": "Au", "relative_intensity": 13, "raman_active": false, "kinetic_energy": "O 85%", "motion": "bends SeO₃ groups"}, {"frequency_cm-1": 400, "symmetry": "Ag", "relative_intensity": null, "raman_active": true, "kinetic_energy": "O 85%", "motion": "bends SeO₃ groups"}, {"frequency_cm-1": 418, "symmetry": "Ag", "relative_intensity": null, "raman_active": true, "kinetic_energy": "O 85%", "motion": "bends SeO₃ groups"}, {"frequency_cm-1": 430, "symmetry": "Ag", "relative_intensity": null, "raman_active": true, "kinetic_energy": "O 82%, Se 15%", "motion": "bends SeO₃ groups"}, {"frequency_cm-1": 435, "symmetry": "Au", "relative_intensity": 5, "raman_active": false, "kinetic_energy": "O 83%, Se 15%", "motion": "bends SeO₃ groups"}, {"frequency_cm-1": 458, "symmetry": "Au", "relative_intensity": 34, "raman_active": false, "kinetic_energy": "O 75%, Se 24%", "motion": "bends SeO₃ groups"}, {"frequency_cm-1": 465, "symmetry": "Ag", "relative_intensity": null, "raman_active": true, "kinetic_energy": "O 79%, Se 19%", "motion": "bends SeO₃ groups"}, {"frequency_cm-1": 483, "symmetry": "Ag", "relative_intensity": null, "raman_active": true, "kinetic_energy": "O 82%, Se 17%", "motion": "bends SeO₃ groups"}, {"frequency_cm-1": 491, "symmetry": "Au", "relative_intensity": 2, "raman_active": false, "kinetic_energy": "O 85%", "motion": "bends SeO₃ groups"}, {"frequency_cm-1": 505, "symmetry": "Au", "relative_intensity": 14, "raman_active": false, "kinetic_energy": "O 83%, Se 17%", "motion": "bends SeO₃ groups"}, {"frequency_cm-1": 507, "symmetry": "Ag", "relative_intensity": null, "raman_active": true, "kinetic_energy": "O 86%", "motion": "bends SeO₃ groups"}, {"frequency_cm-1": 668, "symmetry": "Ag", "relative_intensity": null, "raman_active": true, "kinetic_energy": "O 83%, Se 17%", "motion": "stretches Se–O antisymmetrically"}, {"frequency_cm-1": 670, "symmetry": "Au", "relative_intensity": 100, "raman_active": false, "kinetic_energy": "O 83%, Se 17%", "motion": "stretches Se–O antisymmetrically"}, {"frequency_cm-1": 686, "symmetry": "Au", "relative_intensity": 62, "raman_active": false, "kinetic_energy": "O 82%, Se 17%", "motion": "stretches Se–O antisymmetrically"}, {"frequency_cm-1": 712, "symmetry": "Ag", "relative_intensity": null, "raman_active": true, "kinetic_energy": "O 83%, Se 16%", "motion": "stretches Se–O antisymmetrically"}, {"frequency_cm-1": 725, "symmetry": "Au", "relative_intensity": 2, "raman_active": false, "kinetic_energy": "O 86%", "motion": "stretches Se–O antisymmetrically"}, {"frequency_cm-1": 726, "symmetry": "Ag", "relative_intensity": null, "raman_active": true, "kinetic_energy": "O 86%", "motion": "stretches Se–O antisymmetrically"}, {"frequency_cm-1": 743, "symmetry": "Ag", "relative_intensity": null, "raman_active": true, "kinetic_energy": "O 85%, Se 15%", "motion": "stretches Se–O antisymmetrically"}, {"frequency_cm-1": 745, "symmetry": "Au", "relative_intensity": 10, "raman_active": false, "kinetic_energy": "O 83%, Se 17%", "motion": "stretches Se–O antisymmetrically"}, {"frequency_cm-1": 769, "symmetry": "Ag", "relative_intensity": null, "raman_active": true, "kinetic_energy": "O 86%", "motion": "stretches Se–O antisymmetrically"}, {"frequency_cm-1": 777, "symmetry": "Au", "relative_intensity": 54, "raman_active": false, "kinetic_energy": "O 89%", "motion": "stretches Se–O"}, {"frequency_cm-1": 783, "symmetry": "Ag", "relative_intensity": null, "raman_active": true, "kinetic_energy": "O 83%, Se 16%", "motion": "stretches Se–O antisymmetrically"}, {"frequency_cm-1": 826, "symmetry": "Au", "relative_intensity": 7, "raman_active": false, "kinetic_energy": "O 90%", "motion": "stretches Se–O"}, {"frequency_cm-1": 827, "symmetry": "Ag", "relative_intensity": null, "raman_active": true, "kinetic_energy": "O 90%", "motion": "stretches Se–O symmetrically"}, {"frequency_cm-1": 843, "symmetry": "Au", "relative_intensity": 15, "raman_active": false, "kinetic_energy": "O 89%", "motion": "stretches Se–O"}, {"frequency_cm-1": 873, "symmetry": "Au", "relative_intensity": 37, "raman_active": false, "kinetic_energy": "O 88%", "motion": "stretches Se–O"}, {"frequency_cm-1": 885, "symmetry": "Ag", "relative_intensity": null, "raman_active": true, "kinetic_energy": "O 91%", "motion": "stretches Se–O symmetrically"}, {"frequency_cm-1": 891, "symmetry": "Au", "relative_intensity": 5, "raman_active": false, "kinetic_energy": "O 87%", "motion": "stretches Se–O"}, {"frequency_cm-1": 896, "symmetry": "Ag", "relative_intensity": null, "raman_active": true, "kinetic_energy": "O 89%", "motion": "stretches Se–O"}]}, "structure": {"cell": {"a": 7.026, "b": 8.078, "c": 8.993, "alpha": 71.35, "beta": 70, "gamma": 66.05}, "sites": [["Y", "2i", 0.1656, 0.2721, 0.4102], ["Y", "2i", 0.2408, 0.7372, 0.798], ["Se", "2i", 0.0739, 0.2245, 0.8014], ["Se", "2i", 0.3529, 0.2501, 0.0345], ["Se", "2i", 0.3876, 0.7605, 0.4129], ["O", "2i", 0.0167, 0.5945, 0.3495], ["O", "2i", 0.0941, 0.2874, 0.15], ["O", "2i", 0.1395, 0.0585, 0.6946], ["O", "2i", 0.1474, 0.7931, 0.0534], ["O", "2i", 0.1575, 0.7496, 0.5605], ["O", "2i", 0.33, 0.4354, 0.8826], ["O", "2i", 0.3433, 0.9867, 0.3459], ["O", "2i", 0.4335, 0.3058, 0.1662], ["O", "2i", 0.4664, 0.2926, 0.448]], "relaxed_in": "r²SCAN", "starting_structure": "a guess, made by putting other elements into another crystal's structure, and relaxing or resizing it with learned potentials"}, "ground_state": {"method": "r²SCAN", "program": "dft", "energy_above_hull_meV_per_atom": 0, "magnetic_order": "none"}, "notes_on_the_results": {"notes": ["The Born charges, as means over directions and each element's atoms, are 4.10 for Y, 2.70 for Se and −1.81 for O. A line's dipole needn't follow from the mean Born charges, since their principal values run from 1.62 to 3.73 for Se and from −3.47 to −0.80 for O.", "The remaining notes are on the crystal's structure and ground state.", "Learned potentials relaxed some other structures of this formula and put them higher, and DFT didn't calculate them, so one may still be lower."]}, "run_times": {"this_property": ["r²SCAN DFPT Γ-point phonons, permittivity and Born charges with their ground state (28 atoms, 24 k-points, further k-points of its own for the field's response): 2.2 min on 16 vCPUs (Intel Xeon)."]}}